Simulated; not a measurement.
{"series": "Solutes and the host's own atoms diffusing along the coincidence interface of Cu(111) with Al-terminated wurtzite AlN(0001)", "what_changes": "the moving element", "about": "These values are gathered from the members' own records, and the series may have further members that aren't given here. A pair of members is compared in the methods that have both. The methods disagree on it if two put it in opposite orders, each by more than any stated margin, and it's otherwise too close to tell if one is within that margin. Signs are counted likewise. A percentage is null where the mean size is within the margin. Agreement between methods doesn't show that they're right.", "quantities": [{"quantity": "activation energy in the easiest direction, in eV", "methods_and_checks": [{"for": ["C", "O", "Al", "S", "Cl", "Cu's own atoms", "Ag", "Sn"], "about": "r²SCAN forms and saddles in the DFT code, from a learned potential's search, with the other methods as single points on those structures, scaled to their own lattices. They're at 0 K, with one defect in a small periodic cell. Each activation energy counts from the lowest state in its own cell, so an interface that binds the mover can have a higher one than the crystal and still carry more. H, B, C, N and O were made to travel only as interstitials. Guests weren't tried inside the liner or cap. This sort missed its lab check, of activation energies along wires' interfaces. Differences between liners or caps were off by 0.39 eV, or 128% of their measured size. Real liners and caps are often amorphous, and ours are crystals."}, {"for": ["Mn", "Co"], "about": "r²SCAN forms and saddles in the DFT code, from a learned potential's search, with the other methods as single points on those structures, scaled to their own lattices. They're at 0 K, with one defect in a small periodic cell. Each activation energy counts from the lowest state in its own cell, so an interface that binds the mover can have a higher one than the crystal and still carry more. H, B, C, N and O were made to travel only as interstitials. Guests weren't tried inside the liner or cap. This sort missed its lab check, of activation energies along wires' interfaces. Differences between liners or caps were off by 0.39 eV, or 128% of their measured size. Real liners and caps are often amorphous, and ours are crystals."}], "members": [{"member": "C", "r²SCAN": 0.77, "PBEsol": 0.81, "RPBE": 0.7}, {"member": "O", "note": "For O as an interstitial, at the interface: at its highest point in either direction the two sides have sheared by 0.4 Å, which one defect couldn't do to a wide interface, so that barrier may depend on the cell's width.", "r²SCAN": 0.73, "PBEsol": 0.69, "RPBE": 0.65}, {"member": "Al", "r²SCAN": 1.85, "PBEsol": 1.86, "RPBE": 1.62}, {"member": "S", "note": "For S in place of Cu, with one Cu vacancy, at the interface: at its highest point in either direction the two sides have sheared by 0.4 Å, which one defect couldn't do to a wide interface, so that barrier may depend on the cell's width.", "r²SCAN": 1.92, "PBEsol": 2.04, "RPBE": 1.57}, {"member": "Cl", "note": "For Cl in place of Cu, with one Cu vacancy, at the interface: its highest hop along [-101] moves 7 atoms at once, by 7.8 Å in all, in a cell only 9.1 Å wide, so its barrier may depend on that width. For Cl as an interstitial, or on a site beside an interstitial Cu atom, at the interface: at its highest point in either direction the two sides have sheared by 0.4 Å, which one defect couldn't do to a wide interface, so that barrier may depend on the cell's width.", "r²SCAN": 1.86, "PBEsol": 1.95, "RPBE": 1.62}, {"member": "Mn", "r²SCAN": 1.91, "PBEsol": 2.02, "RPBE": 1.65}, {"member": "Co", "r²SCAN": 1.94, "PBEsol": 2.12, "RPBE": 1.75}, {"member": "Cu's own atoms", "note": "For the Cu interstitial, at the interface: at its highest point in either direction the two sides have sheared by 0.4 Å, which one defect couldn't do to a wide interface, so that barrier may depend on the cell's width.", "r²SCAN": 1.82, "PBEsol": 1.93, "RPBE": 1.61}, {"member": "Ag", "r²SCAN": 1.74, "PBEsol": 1.86, "RPBE": 1.53}, {"member": "Sn", "r²SCAN": 1.69, "PBEsol": 1.73, "RPBE": 1.49}], "agreement": {"margin": 0.05, "PBEsol against r²SCAN": {"on_each_member's_sign": {"agree": 10, "disagree": 0}, "on_each_pair's_order": {"agree": 35, "disagree": 0, "too_close_to_tell": 10}, "mean_difference": 0.078, "mean_absolute_difference_as_percent_of_the_mean_size": 5.3, "mean_absolute_difference_in_changes_between_members_as_percent_of_their_mean_size": 16.5}, "RPBE against r²SCAN": {"on_each_member's_sign": {"agree": 10, "disagree": 0}, "on_each_pair's_order": {"agree": 30, "disagree": 0, "too_close_to_tell": 15}, "mean_difference": -0.204, "mean_absolute_difference_as_percent_of_the_mean_size": 12.6, "mean_absolute_difference_in_changes_between_members_as_percent_of_their_mean_size": 20.2}}}, {"quantity": "segregation energy of the lowest state, in eV (negative where it's bound)", "methods_and_checks": [{"for": ["C", "O", "Al", "S", "Cl", "Ag", "Sn"], "about": "r²SCAN forms and saddles in the DFT code, from a learned potential's search, with the other methods as single points on those structures, scaled to their own lattices. They're at 0 K, with one defect in a small periodic cell. Each activation energy counts from the lowest state in its own cell, so an interface that binds the mover can have a higher one than the crystal and still carry more. H, B, C, N and O were made to travel only as interstitials. Guests weren't tried inside the liner or cap. This sort missed its lab check, of activation energies along wires' interfaces. Differences between liners or caps were off by 0.39 eV, or 128% of their measured size. Real liners and caps are often amorphous, and ours are crystals."}, {"for": ["Mn", "Co"], "about": "r²SCAN forms and saddles in the DFT code, from a learned potential's search, with the other methods as single points on those structures, scaled to their own lattices. They're at 0 K, with one defect in a small periodic cell. Each activation energy counts from the lowest state in its own cell, so an interface that binds the mover can have a higher one than the crystal and still carry more. H, B, C, N and O were made to travel only as interstitials. Guests weren't tried inside the liner or cap. This sort missed its lab check, of activation energies along wires' interfaces. Differences between liners or caps were off by 0.39 eV, or 128% of their measured size. Real liners and caps are often amorphous, and ours are crystals."}], "members": [{"member": "C", "r²SCAN": -0.73, "PBEsol": -0.56, "RPBE": -0.62}, {"member": "O", "note": "For O as an interstitial, at the interface: at its highest point in either direction the two sides have sheared by 0.4 Å, which one defect couldn't do to a wide interface, so that barrier may depend on the cell's width.", "r²SCAN": -2.73, "PBEsol": -2.5, "RPBE": -2.56}, {"member": "Al", "r²SCAN": 0.01, "PBEsol": 0.01, "RPBE": 0.0}, {"member": "S", "note": "For S in place of Cu, with one Cu vacancy, at the interface: at its highest point in either direction the two sides have sheared by 0.4 Å, which one defect couldn't do to a wide interface, so that barrier may depend on the cell's width.", "r²SCAN": -1.37, "PBEsol": -1.11, "RPBE": -1.22}, {"member": "Cl", "note": "For Cl in place of Cu, with one Cu vacancy, at the interface: its highest hop along [-101] moves 7 atoms at once, by 7.8 Å in all, in a cell only 9.1 Å wide, so its barrier may depend on that width. For Cl as an interstitial, or on a site beside an interstitial Cu atom, at the interface: at its highest point in either direction the two sides have sheared by 0.4 Å, which one defect couldn't do to a wide interface, so that barrier may depend on the cell's width.", "r²SCAN": -1.87, "PBEsol": -1.59, "RPBE": -1.75}, {"member": "Mn", "r²SCAN": -0.08, "PBEsol": -0.05, "RPBE": -0.07}, {"member": "Co", "r²SCAN": -0.01, "PBEsol": -0.08, "RPBE": -0.07}, {"member": "Ag", "r²SCAN": -0.27, "PBEsol": -0.26, "RPBE": -0.28}, {"member": "Sn", "r²SCAN": -0.39, "PBEsol": -0.28, "RPBE": -0.37}], "agreement": {"margin": 0.05, "PBEsol against r²SCAN": {"on_each_member's_sign": {"agree": 6, "disagree": 0, "too_close_to_tell": 3}, "on_each_pair's_order": {"agree": 33, "disagree": 0, "too_close_to_tell": 3}, "mean_difference": 0.113, "mean_absolute_difference_as_percent_of_the_mean_size": 15.5, "mean_absolute_difference_in_changes_between_members_as_percent_of_their_mean_size": 14.1}, "RPBE against r²SCAN": {"on_each_member's_sign": {"agree": 7, "disagree": 0, "too_close_to_tell": 2}, "on_each_pair's_order": {"agree": 34, "disagree": 0, "too_close_to_tell": 2}, "mean_difference": 0.0556, "mean_absolute_difference_as_percent_of_the_mean_size": 8.8, "mean_absolute_difference_in_changes_between_members_as_percent_of_their_mean_size": 9.0}}}, {"quantity": "activation energy in the easiest direction less the perfect crystal's, in eV", "methods_and_checks": [{"for": ["C", "O", "Al", "S", "Cl", "Cu's own atoms", "Ag", "Sn"], "about": "r²SCAN forms and saddles in the DFT code, from a learned potential's search, with the other methods as single points on those structures, scaled to their own lattices. They're at 0 K, with one defect in a small periodic cell. Each activation energy counts from the lowest state in its own cell, so an interface that binds the mover can have a higher one than the crystal and still carry more. H, B, C, N and O were made to travel only as interstitials. Guests weren't tried inside the liner or cap. This sort missed its lab check, of activation energies along wires' interfaces. Differences between liners or caps were off by 0.39 eV, or 128% of their measured size. Real liners and caps are often amorphous, and ours are crystals."}, {"for": ["Mn", "Co"], "about": "r²SCAN forms and saddles in the DFT code, from a learned potential's search, with the other methods as single points on those structures, scaled to their own lattices. They're at 0 K, with one defect in a small periodic cell. Each activation energy counts from the lowest state in its own cell, so an interface that binds the mover can have a higher one than the crystal and still carry more. H, B, C, N and O were made to travel only as interstitials. Guests weren't tried inside the liner or cap. This sort missed its lab check, of activation energies along wires' interfaces. Differences between liners or caps were off by 0.39 eV, or 128% of their measured size. Real liners and caps are often amorphous, and ours are crystals."}], "members": [{"member": "C", "r²SCAN": -0.39, "PBEsol": -0.39, "RPBE": -0.36}, {"member": "O", "note": "For O as an interstitial, at the interface: at its highest point in either direction the two sides have sheared by 0.4 Å, which one defect couldn't do to a wide interface, so that barrier may depend on the cell's width.", "r²SCAN": 0.13, "PBEsol": 0.11, "RPBE": 0.19}, {"member": "Al", "r²SCAN": -0.04, "PBEsol": -0.13, "RPBE": -0.02}, {"member": "S", "note": "For S in place of Cu, with one Cu vacancy, at the interface: at its highest point in either direction the two sides have sheared by 0.4 Å, which one defect couldn't do to a wide interface, so that barrier may depend on the cell's width.", "r²SCAN": 0.45, "PBEsol": 0.43, "RPBE": 0.29}, {"member": "Cl", "note": "For Cl in place of Cu, with one Cu vacancy, at the interface: its highest hop along [-101] moves 7 atoms at once, by 7.8 Å in all, in a cell only 9.1 Å wide, so its barrier may depend on that width. For Cl as an interstitial, or on a site beside an interstitial Cu atom, at the interface: at its highest point in either direction the two sides have sheared by 0.4 Å, which one defect couldn't do to a wide interface, so that barrier may depend on the cell's width.", "r²SCAN": 0.41, "PBEsol": 0.35, "RPBE": 0.38}, {"member": "Mn", "r²SCAN": 0.02, "PBEsol": -0.01, "RPBE": 0.0}, {"member": "Co", "r²SCAN": -0.04, "PBEsol": -0.24, "RPBE": -0.1}, {"member": "Cu's own atoms", "note": "For the Cu interstitial, at the interface: at its highest point in either direction the two sides have sheared by 0.4 Å, which one defect couldn't do to a wide interface, so that barrier may depend on the cell's width.", "r²SCAN": -0.14, "PBEsol": -0.14, "RPBE": -0.09}, {"member": "Ag", "r²SCAN": -0.06, "PBEsol": -0.06, "RPBE": -0.03}, {"member": "Sn", "r²SCAN": 0.02, "PBEsol": -0.05, "RPBE": 0.04}], "agreement": {"margin": 0.05, "PBEsol against r²SCAN": {"on_each_member's_sign": {"agree": 6, "disagree": 0, "too_close_to_tell": 4}, "on_each_pair's_order": {"agree": 36, "disagree": 1, "too_close_to_tell": 8}, "mean_difference": -0.049, "mean_absolute_difference_as_percent_of_the_mean_size": 28.8, "mean_absolute_difference_in_changes_between_members_as_percent_of_their_mean_size": 23.1}, "RPBE against r²SCAN": {"on_each_member's_sign": {"agree": 5, "disagree": 0, "too_close_to_tell": 5}, "on_each_pair's_order": {"agree": 37, "disagree": 0, "too_close_to_tell": 8}, "mean_difference": -0.006, "mean_absolute_difference_as_percent_of_the_mean_size": 28.2, "mean_absolute_difference_in_changes_between_members_as_percent_of_their_mean_size": 25.4}}}, {"quantity": "activation energy of that mover's dilute flux in the easiest direction less the perfect crystal's, in eV (with the segregation energy counted)", "methods_and_checks": [{"for": ["C", "O", "Al", "S", "Cl", "Ag", "Sn"], "about": "r²SCAN forms and saddles in the DFT code, from a learned potential's search, with the other methods as single points on those structures, scaled to their own lattices. They're at 0 K, with one defect in a small periodic cell. Each activation energy counts from the lowest state in its own cell, so an interface that binds the mover can have a higher one than the crystal and still carry more. H, B, C, N and O were made to travel only as interstitials. Guests weren't tried inside the liner or cap. This sort missed its lab check, of activation energies along wires' interfaces. Differences between liners or caps were off by 0.39 eV, or 128% of their measured size. Real liners and caps are often amorphous, and ours are crystals."}, {"for": ["Mn", "Co"], "about": "r²SCAN forms and saddles in the DFT code, from a learned potential's search, with the other methods as single points on those structures, scaled to their own lattices. They're at 0 K, with one defect in a small periodic cell. Each activation energy counts from the lowest state in its own cell, so an interface that binds the mover can have a higher one than the crystal and still carry more. H, B, C, N and O were made to travel only as interstitials. Guests weren't tried inside the liner or cap. This sort missed its lab check, of activation energies along wires' interfaces. Differences between liners or caps were off by 0.39 eV, or 128% of their measured size. Real liners and caps are often amorphous, and ours are crystals."}], "members": [{"member": "C", "r²SCAN": -1.12, "PBEsol": -0.95, "RPBE": -0.99}, {"member": "O", "note": "For O as an interstitial, at the interface: at its highest point in either direction the two sides have sheared by 0.4 Å, which one defect couldn't do to a wide interface, so that barrier may depend on the cell's width.", "r²SCAN": -2.6, "PBEsol": -2.39, "RPBE": -2.38}, {"member": "Al", "r²SCAN": -0.03, "PBEsol": -0.12, "RPBE": -0.02}, {"member": "S", "note": "For S in place of Cu, with one Cu vacancy, at the interface: at its highest point in either direction the two sides have sheared by 0.4 Å, which one defect couldn't do to a wide interface, so that barrier may depend on the cell's width.", "r²SCAN": -0.93, "PBEsol": -0.69, "RPBE": -0.93}, {"member": "Cl", "note": "For Cl in place of Cu, with one Cu vacancy, at the interface: its highest hop along [-101] moves 7 atoms at once, by 7.8 Å in all, in a cell only 9.1 Å wide, so its barrier may depend on that width. For Cl as an interstitial, or on a site beside an interstitial Cu atom, at the interface: at its highest point in either direction the two sides have sheared by 0.4 Å, which one defect couldn't do to a wide interface, so that barrier may depend on the cell's width.", "r²SCAN": -1.46, "PBEsol": -1.23, "RPBE": -1.37}, {"member": "Mn", "r²SCAN": -0.07, "PBEsol": -0.06, "RPBE": -0.07}, {"member": "Co", "r²SCAN": -0.05, "PBEsol": -0.32, "RPBE": -0.17}, {"member": "Ag", "r²SCAN": -0.33, "PBEsol": -0.33, "RPBE": -0.31}, {"member": "Sn", "r²SCAN": -0.37, "PBEsol": -0.33, "RPBE": -0.33}], "agreement": {"margin": 0.05, "PBEsol against r²SCAN": {"on_each_member's_sign": {"agree": 7, "disagree": 0, "too_close_to_tell": 2}, "on_each_pair's_order": {"agree": 30, "disagree": 0, "too_close_to_tell": 6}, "mean_difference": 0.06, "mean_absolute_difference_as_percent_of_the_mean_size": 18.1, "mean_absolute_difference_in_changes_between_members_as_percent_of_their_mean_size": 20.8}, "RPBE against r²SCAN": {"on_each_member's_sign": {"agree": 7, "disagree": 0, "too_close_to_tell": 2}, "on_each_pair's_order": {"agree": 32, "disagree": 0, "too_close_to_tell": 4}, "mean_difference": 0.0433, "mean_absolute_difference_as_percent_of_the_mean_size": 9.1, "mean_absolute_difference_in_changes_between_members_as_percent_of_their_mean_size": 11.4}}}]}